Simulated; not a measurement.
{"material": "Fd-3m Si(100) on Cmcm NaAlF₄(010)", "family": "junctions of semiconductors and insulators", "design": {"substrate": "NaAlF4", "film": "Si", "fit": 1}, "method": "One abrupt interface between two stoichiometric slabs in vacuum, at 0 K, with the film strained to the substrate. Indices are on the axes of each space group's standard setting. Each crystal was relaxed beforehand in r²SCAN+rVV10 in VASP. The learned potential PET-MAD ranked its faces and endings, and with D3 chose the arrangement, and but for magnetic metals and some other magnets set the film's thinning and inner displacements and each slab's far face, which DFT holds as they are. r²SCAN+rVV10 in our DFT code (PAW, 480 eV, dipole correction) relaxed up to 6 Å on each side of the interface, and the same atoms of each slab alone, for up to three pairs of endings. The values are those of the pair with the highest work of separation less the cost of its two cuts, which is the potential's less what the bare slabs gain in DFT. Band edges are those of the unstrained bulk crystals in HSE06, plus any spin–orbit shift from r²SCAN in VASP, lined up by the atoms' potentials in each slab's middle, and followed to the interface along any field there.", "check_against_measurements": {"summary": "The valence offsets were compared with published measurements on 103 pairs, whatever face was measured, and the conduction offsets on 40, many of them derived from measured gaps. They were 0.91 and 0.93 eV off (root mean square). Half of the valence offsets were within 0.38 eV, but 19 missed by over 1 eV, and the worst by 3.9 eV. Sorted afterwards, those with a face that is said to be made neutral by a partly filled plane, or with a warning of a field, did no better than predicting no change, and those with a gap of over 6 eV were about 1.2 eV off. The work and the dipole are unchecked. About a fifth of the library was added after this comparison: most of its magnets, ordered alloys and semimetals, every crystal of over 24 atoms, and those with Pr, Nd or a noble gas.", "properties": {"valence offset": {"bar": "missed, with a mean error in a change of 0.92 eV, against a bar of 0.35 and 1.76 for predicting no change", "least_change_taken_as_resolved": "0.95 eV"}, "conduction offset": {"bar": "missed, with a mean error in a change of 0.70 eV, against a bar of 0.35 and 1.42 for predicting no change", "least_change_taken_as_resolved": "0.95 eV"}}}, "known_limit": "Our DFT code often warns that a k-mesh, which is shifted off Γ, lacks the crystal's symmetry. For 107 bulk crystals with that warning, the HSE06 gaps were within 0.1 eV of VASP's. Its effect on the slabs is untested.", "warnings": ["Nothing tests how far the two crystals would react in time, or whether this interface could be grown. Other faces, endings or oxygen contents can give very different values."], "caution": "Some of these results are doubtful; see the notes after them.", "substrate": {"formula": "NaAlF4", "space_group": "Cmcm", "lattice_lengths_A": [3.606, 14.765, 5.215], "face": "(010)", "cells_in_the_ending": 1, "outer_planes_before_relaxing": "Na, F₂ at 0.4 Å, AlF at 1.6 Å, F₂ at 2.9 Å", "on_the_relaxed_bare_face": "each element's outermost atom lies at a depth of 0.0 Å for Na, 0.0 Å for F and 1.2 Å for Al", "hse06_gap_eV": 9.29, "r2scan_rvv10_gap_without_spin_orbit_coupling_eV": 7.71, "spin_orbit_coupling_included": false, "bare_ionisation_energy_eV": 9.6, "bare_electron_affinity_eV": 0.3}, "film": {"formula": "Si", "space_group": "Fd-3m", "lattice_lengths_A": [5.431, 5.431, 5.431], "face": "(100)", "cells_in_the_ending": 1, "outer_planes_before_relaxing": "Si, Si at 1.4 Å, Si at 2.7 Å", "note": "The lattice lengths are the unstrained crystal's, and the bare levels the strained film's.", "hse06_gap_eV": 1.12, "r2scan_rvv10_gap_without_spin_orbit_coupling_eV": 0.72, "spin_orbit_coupling_included": false, "bare_ionisation_energy_eV": 5.25, "bare_electron_affinity_eV": 4.13}, "fit": "4 cells of Si(100) on 3 of NaAlF₄(010), with [001] along [001], in 56.4 Å² and 184 atoms; the film is strained by −0.4% and −4.0% in the plane and +2.0% along its normal", "values": {"valence_offset_eV": 5.03, "conduction_offset_eV": -3.15, "work_of_separation_J_per_m2": 0.15, "shortest_distance_across_A": 3.08, "interface_dipole_eV": 0.68, "alignment": "straddling (type I), with the lower conduction edge in Si and the higher valence edge in Si"}, "standard_errors": {}, "definitions": {"valence_offset_eV": "The film's valence edge less the substrate's.", "conduction_offset_eV": "The film's conduction edge less the substrate's.", "work_of_separation_J_per_m2": "The energy to part the interface into two relaxed slabs, with the film still strained.", "shortest_distance_across_A": "The shortest distance between an atom of the substrate and one of the film.", "interface_dipole_eV": "How far joining raises the film's levels against the substrate's, from where a common vacuum level puts them."}, "search": ["the learned potential PET-MAD, with D3's dispersion, relaxed 32 placings, and has a work of separation of 0.22 J/m² for this one", "NaAlF₄ ends, before relaxing and in one cell of its face, in Na, F₂ at 0.4 Å, AlF at 1.6 Å, F₂ at 2.9 Å", "Si ends, before relaxing and in one cell of its face, in Si, Si at 1.4 Å, Si at 2.7 Å", "the far face of Si, away from the interface, is capped with hydrogen, which the count of atoms includes"], "other_endings": [], "bonding": "shortest distance across 3.08 Å (Si–Na, the film's atom first); contacts within 1.17 times their covalent radii and 0.7 Å of both atoms' shortest: Si–Na 3.5 per nm² at 3.08–3.21 Å", "structure": {"cell_A": [[0.0, 5.215, 0.0], [-10.819, 0.0, 0.0], [0.0, 0.0, 60.48]], "symbols": "Na F F Al F F F F Al F F Na Na F F Al F F F F Al F F Na Na F F Al F F F F Al F F Na Na F F Al F F F F Al F F Na Na F F Al F F F F Al F F Na Na F F Al F F F F Al F F Na Na F F Al F F F F Al F F Na Na F F Al F F F F Al F F Na Na F F Al F F F F Al F F Na Si Si Si Si Si Si Si Si Si Si Si Si Si Si Si Si Si H H Si Si Si Si Si Si Si Si Si Si Si Si Si Si Si Si Si H H Si Si Si Si Si Si Si Si Si Si Si Si Si Si Si Si Si H H Si Si Si Si Si Si Si Si Si Si Si Si Si Si Si Si Si H H", "substrate_atoms": 108, "positions_from_the_learned_potential_A": [[-5.41, 3.92, 7.28], [-7.21, 0.04, 7.29], [-7.21, 2.58, 7.3], [-3.61, 1.3, 8.5], [-5.41, 1.3, 8.59], [-7.22, 2.6, 9.81], [-7.21, 5.21, 9.8], [-5.41, 3.91, 11.01], [-7.21, 3.91, 11.07], [-7.21, 5.16, 12.34], [-7.21, 2.67, 12.34], [-5.41, 1.3, 12.69], [-7.21, 3.91, 14.31], [-5.41, 0.06, 14.66], [-5.41, 2.55, 14.66], [-5.41, 1.3, 15.92], [-7.21, 1.3, 15.99], [-5.41, 2.61, 17.19], [-5.41, 0.0, 17.19], [-7.21, 3.91, 18.39], [-5.41, 3.91, 18.46], [-5.41, 5.16, 19.72], [-5.41, 2.67, 19.72], [-7.21, 1.3, 20.07], [-5.41, 3.91, 21.69], [-7.21, 0.06, 22.04], [-7.21, 2.55, 22.04], [-3.61, 1.3, 23.3], [-5.41, 1.3, 23.37], [-7.22, 2.69, 24.51], [-7.18, 0.08, 24.66], [-5.41, 3.88, 25.84], [-7.22, 3.9, 25.88], [-3.59, 5.14, 27.12], [-3.56, 2.59, 27.04], [-5.4, 1.27, 27.06], [-1.81, 3.92, 7.28], [-3.61, 0.04, 7.29], [-3.61, 2.58, 7.3], [-0.0, 1.3, 8.5], [-1.8, 1.3, 8.59], [-3.61, 2.6, 9.81], [-3.61, 5.21, 9.8], [-1.8, 3.91, 11.01], [-3.61, 3.91, 11.07], [-3.61, 5.16, 12.34], [-3.61, 2.67, 12.34], [-1.8, 1.3, 12.69], [-3.61, 3.91, 14.31], [-1.8, 0.06, 14.66], [-1.8, 2.55, 14.66], [-1.8, 1.3, 15.92], [-3.61, 1.3, 15.99], [-1.8, 2.61, 17.19], [-1.8, 0.0, 17.19], [-3.61, 3.91, 18.39], [-1.8, 3.91, 18.46], [-1.8, 5.16, 19.72], [-1.8, 2.67, 19.72], [-3.61, 1.3, 20.07], [-1.8, 3.91, 21.69], [-3.61, 0.06, 22.04], [-3.61, 2.55, 22.04], [-10.82, 1.31, 23.3], [-1.8, 1.31, 23.38], [-3.62, 2.63, 24.55], [-3.62, 0.01, 24.6], [-1.79, 3.9, 25.77], [-3.6, 3.89, 25.88], [-0.02, 5.14, 27.12], [-10.78, 2.6, 27.05], [-1.8, 1.27, 27.03], [-9.02, 3.92, 7.28], [-0.0, 0.04, 7.29], [-0.0, 2.58, 7.3], [-7.21, 1.3, 8.5], [-9.02, 1.3, 8.59], [-0.0, 2.6, 9.81], [-0.0, 5.21, 9.8], [-9.02, 3.91, 11.01], [-10.82, 3.91, 11.07], [-10.82, 5.16, 12.34], [-10.82, 2.67, 12.34], [-9.02, 1.3, 12.69], [-10.82, 3.91, 14.31], [-9.02, 0.06, 14.66], [-9.02, 2.55, 14.66], [-9.02, 1.3, 15.92], [-10.82, 1.3, 15.99], [-9.02, 2.61, 17.19], [-9.02, 0.0, 17.19], [-10.82, 3.91, 18.39], [-9.02, 3.91, 18.46], [-9.02, 5.16, 19.72], [-9.02, 2.67, 19.72], [-10.82, 1.3, 20.07], [-9.02, 3.91, 21.69], [-10.82, 0.06, 22.04], [-10.82, 2.55, 22.04], [-7.21, 1.31, 23.3], [-9.01, 1.28, 23.38], [-10.8, 2.63, 24.56], [-0.02, 0.03, 24.6], [-9.02, 3.99, 25.76], [-10.82, 3.91, 25.87], [-7.22, 5.08, 27.2], [-7.29, 2.54, 26.99], [-9.03, 1.2, 27.05], [-10.37, 2.67, 51.82], [-9.25, 1.13, 50.5], [-10.6, 5.04, 49.12], [-1.11, 1.14, 47.74], [-10.58, 2.45, 46.36], [-9.23, 1.14, 44.97], [-10.58, 5.05, 43.59], [-1.11, 1.14, 42.2], [-10.58, 2.45, 40.82], [-9.23, 1.14, 39.43], [-10.58, 5.05, 38.05], [-1.11, 1.14, 36.66], [-10.58, 2.45, 35.28], [-9.22, 1.15, 33.95], [-10.51, 5.11, 32.5], [-1.13, 1.12, 31.13], [-0.33, 2.99, 30.04], [-9.36, 3.74, 52.02], [-10.72, 2.27, 53.2], [-4.96, 2.67, 51.82], [-3.84, 1.13, 50.5], [-5.19, 5.04, 49.12], [-6.52, 1.14, 47.74], [-5.17, 2.45, 46.36], [-3.82, 1.14, 44.97], [-5.17, 5.05, 43.59], [-6.52, 1.14, 42.2], [-5.17, 2.45, 40.82], [-3.82, 1.14, 39.43], [-5.17, 5.05, 38.05], [-6.52, 1.14, 36.66], [-5.17, 2.45, 35.28], [-3.82, 1.14, 33.95], [-5.1, 5.12, 32.5], [-6.48, 1.21, 31.11], [-5.57, 2.84, 29.67], [-3.95, 3.74, 52.02], [-5.31, 2.27, 53.2], [-2.26, 0.06, 51.82], [-1.14, 3.74, 50.5], [-2.48, 2.43, 49.12], [-3.82, 3.75, 47.74], [-2.47, 5.05, 46.36], [-1.11, 3.75, 44.97], [-2.47, 2.45, 43.59], [-3.82, 3.75, 42.2], [-2.47, 5.05, 40.82], [-1.11, 3.75, 39.43], [-2.47, 2.45, 38.05], [-3.82, 3.75, 36.66], [-2.47, 5.05, 35.28], [-1.11, 3.75, 33.84], [-2.54, 2.4, 32.5], [-3.88, 3.7, 31.08], [-2.0, 4.53, 30.0], [-1.25, 1.13, 52.02], [-2.61, 4.88, 53.2], [-7.67, 0.06, 51.82], [-6.55, 3.74, 50.5], [-7.89, 2.43, 49.12], [-9.23, 3.75, 47.74], [-7.88, 5.05, 46.36], [-6.52, 3.75, 44.97], [-7.88, 2.45, 43.59], [-9.23, 3.75, 42.2], [-7.88, 5.05, 40.82], [-6.52, 3.75, 39.43], [-7.88, 2.45, 38.05], [-9.23, 3.75, 36.66], [-7.88, 5.05, 35.28], [-6.52, 3.76, 33.84], [-7.93, 2.4, 32.5], [-9.22, 3.77, 31.06], [-7.2, 4.45, 30.13], [-6.66, 1.13, 52.02], [-8.01, 4.88, 53.2]], "relaxed_positions_A": [[-5.41, 3.92, 7.28], [-7.21, 0.04, 7.29], [-7.21, 2.58, 7.3], [-3.61, 1.3, 8.5], [-5.41, 1.3, 8.59], [-7.22, 2.6, 9.81], [-7.21, 5.21, 9.8], [-5.41, 3.91, 11.01], [-7.21, 3.91, 11.07], [-7.21, 5.16, 12.34], [-7.21, 2.67, 12.34], [-5.41, 1.3, 12.69], [-7.21, 3.91, 14.31], [-5.41, 0.06, 14.66], [-5.41, 2.55, 14.66], [-5.41, 1.3, 15.92], [-7.21, 1.3, 15.99], [-5.41, 2.61, 17.19], [-5.41, 0.0, 17.19], [-7.21, 3.91, 18.39], [-5.41, 3.91, 18.46], [-5.41, 5.16, 19.72], [-5.41, 2.67, 19.72], [-7.21, 1.3, 20.07], [-5.41, 3.91, 21.69], [-7.21, 0.06, 22.04], [-7.21, 2.55, 22.04], [-3.61, 1.3, 23.3], [-5.42, 1.31, 23.37], [-7.24, 2.68, 24.52], [-7.2, 0.07, 24.65], [-5.43, 3.88, 25.79], [-7.23, 3.9, 25.88], [-3.64, 5.18, 27.05], [-3.58, 2.63, 27.06], [-5.42, 1.29, 27.08], [-1.81, 3.92, 7.28], [-3.61, 0.04, 7.29], [-3.61, 2.58, 7.3], [-0.0, 1.3, 8.5], [-1.8, 1.3, 8.59], [-3.61, 2.6, 9.81], [-3.61, 5.21, 9.8], [-1.8, 3.91, 11.01], [-3.61, 3.91, 11.07], [-3.61, 5.16, 12.34], [-3.61, 2.67, 12.34], [-1.8, 1.3, 12.69], [-3.61, 3.91, 14.31], [-1.8, 0.06, 14.66], [-1.8, 2.55, 14.66], [-1.8, 1.3, 15.92], [-3.61, 1.3, 15.99], [-1.8, 2.61, 17.19], [-1.8, 0.0, 17.19], [-3.61, 3.91, 18.39], [-1.8, 3.91, 18.46], [-1.8, 5.16, 19.72], [-1.8, 2.67, 19.72], [-3.61, 1.3, 20.07], [-1.8, 3.91, 21.69], [-3.61, 0.06, 22.04], [-3.61, 2.55, 22.04], [-10.82, 1.3, 23.31], [-1.81, 1.31, 23.37], [-3.62, 2.61, 24.56], [-3.62, -0.01, 24.56], [-1.81, 3.9, 25.77], [-3.61, 3.9, 25.87], [-0.01, 5.18, 27.09], [-10.8, 2.64, 27.11], [-1.82, 1.29, 27.18], [-9.02, 3.92, 7.28], [-0.0, 0.04, 7.29], [-0.0, 2.58, 7.3], [-7.21, 1.3, 8.5], [-9.02, 1.3, 8.59], [-0.0, 2.6, 9.81], [-0.0, 5.21, 9.8], [-9.02, 3.91, 11.01], [-10.82, 3.91, 11.07], [-10.82, 5.16, 12.34], [-10.82, 2.67, 12.34], [-9.02, 1.3, 12.69], [-10.82, 3.91, 14.31], [-9.02, 0.06, 14.66], [-9.02, 2.55, 14.66], [-9.02, 1.3, 15.92], [-10.82, 1.3, 15.99], [-9.02, 2.61, 17.19], [-9.02, 0.0, 17.19], [-10.82, 3.91, 18.39], [-9.02, 3.91, 18.46], [-9.02, 5.16, 19.72], [-9.02, 2.67, 19.72], [-10.82, 1.3, 20.07], [-9.02, 3.91, 21.69], [-10.82, 0.06, 22.04], [-10.82, 2.55, 22.04], [-7.22, 1.31, 23.3], [-9.02, 1.28, 23.37], [-10.8, 2.6, 24.59], [-0.02, -0.0, 24.57], [-9.03, 3.97, 25.77], [-10.83, 3.91, 25.88], [-7.22, 5.1, 27.18], [-7.29, 2.56, 27.0], [-9.03, 1.24, 27.07], [-10.32, 2.67, 51.85], [-9.2, 1.13, 50.53], [-10.54, 5.04, 49.15], [-1.06, 1.15, 47.77], [-10.53, 2.45, 46.39], [-9.17, 1.14, 45.01], [-10.53, 5.06, 43.62], [-1.06, 1.14, 42.24], [-10.53, 2.45, 40.85], [-9.17, 1.14, 39.47], [-10.53, 5.06, 38.08], [-1.06, 1.14, 36.7], [-10.53, 2.45, 35.31], [-9.17, 1.14, 34.0], [-10.46, 5.12, 32.54], [-1.1, 1.07, 31.14], [-0.42, 3.1, 30.27], [-9.31, 3.74, 52.05], [-10.67, 2.27, 53.24], [-4.91, 2.67, 51.85], [-3.79, 1.13, 50.53], [-5.13, 5.04, 49.15], [-6.47, 1.15, 47.77], [-5.12, 2.45, 46.39], [-3.76, 1.14, 45.01], [-5.12, 5.06, 43.62], [-6.47, 1.14, 42.24], [-5.12, 2.45, 40.85], [-3.76, 1.14, 39.47], [-5.12, 5.06, 38.08], [-6.47, 1.14, 36.7], [-5.12, 2.45, 35.31], [-3.76, 1.14, 33.99], [-5.04, 5.11, 32.53], [-6.42, 1.22, 31.15], [-5.48, 2.83, 29.74], [-3.9, 3.74, 52.05], [-5.26, 2.27, 53.24], [-2.2, 0.07, 51.85], [-1.08, 3.74, 50.53], [-2.43, 2.43, 49.15], [-3.76, 3.75, 47.77], [-2.41, 5.06, 46.39], [-1.06, 3.75, 45.01], [-2.41, 2.45, 43.62], [-3.76, 3.75, 42.24], [-2.41, 5.06, 40.85], [-1.06, 3.75, 39.47], [-2.41, 2.45, 38.08], [-3.76, 3.75, 36.7], [-2.41, 5.06, 35.31], [-1.06, 3.75, 33.86], [-2.49, 2.39, 32.52], [-3.78, 3.74, 31.09], [-2.04, 4.64, 29.78], [-1.19, 1.13, 52.05], [-2.55, 4.88, 53.24], [-7.61, 0.07, 51.85], [-6.49, 3.74, 50.53], [-7.84, 2.43, 49.15], [-9.17, 3.75, 47.77], [-7.82, 5.06, 46.39], [-6.47, 3.75, 45.01], [-7.82, 2.45, 43.62], [-9.17, 3.75, 42.24], [-7.82, 5.06, 40.85], [-6.47, 3.75, 39.47], [-7.82, 2.45, 38.08], [-9.17, 3.75, 36.7], [-7.82, 5.06, 35.31], [-6.46, 3.76, 33.86], [-7.88, 2.38, 32.54], [-9.16, 3.76, 31.11], [-7.08, 4.39, 30.26], [-6.6, 1.13, 52.05], [-7.96, 4.88, 53.24]], "largest_force_eV_per_A": 0.042}, "notes_on_the_results": {"warnings": ["Alone, the slab of Si has states deep in its gap, as a face that isn't fully reconstructed does. Its bare levels, the dipole and the work may therefore be far from a real surface's, and so may the line-up where the crystals hardly bond."]}, "run_times": ["structure search with the learned potential PET-MAD and D3 (184 atoms): 457 s on 16 vCPUs (AMD EPYC).", "r²SCAN+rVV10 potentials and edges of a bulk crystal in our DFT code, 2 runs (2 to 12 atoms): 5 to 8 s each on 16 vCPUs (Intel Xeon).", "HSE06 band edges of a bulk crystal in our DFT code, 2 runs (2 to 12 atoms): 6 s each on 16 vCPUs (AMD EPYC, Intel Xeon).", "r²SCAN+rVV10 relaxation of a slab in our DFT code, 3 runs (76 to 184 atoms): 77 to 727 s each on 16 vCPUs (Intel Xeon).", "r²SCAN+rVV10 single point of a slab in our DFT code, 3 runs (76 to 184 atoms): 26 to 378 s each on 16 vCPUs (Intel Xeon)."]}